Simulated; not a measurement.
{"property": "ideal tensile strength", "host": "ZrSi2", "host_structure": "C49", "load": "tension along [0 1 0]", "series": ["Ideal strengths of C49 ZrSi2", "The ideal strength of C49 crystals in tension along [0 1 0]"], "definition": "The crystal is stretched along [0 1 0], which is z, with its atoms and the other five stresses relaxed. The x axis is along [1 0 0]. The ideal strength is the first peak of the true stress against the engineering strain, along a path that keeps the cell's periodicity and the symmetry that the load leaves. It is an upper bound for a crystal with no defects, and real ones usually fail far below it.", "method": "r²SCAN, PBEsol and RPBE each relaxed the crystal and followed its own path, in VASP 6.6.1 (a patched build), in a cell of 6 atoms with 1,280 k-points and Methfessel–Paxton smearing of 0.2 eV. All values are from plane waves to 600 eV and the PAW datasets Zr_sv_GW and Si. Stresses were corrected for the basis's Pulay stress. An optimiser of ours relaxed whatever the load's symmetry leaves free, until what was left should change the stress by about 1% or 0.02 GPa, though a point, even the peak, can be some 6% high where the crystal is about to give way. The highest point was then nudged, within that symmetry, and relaxed again more tightly. A fall of under 2% or 0.12 GPa isn't counted as a peak. The peak is the highest calculated point, so its strain can be off by half a step, and its stress can be about 2% low. The runs had no spin, and at the highest stress a start from parallel moments found no lower state. r²SCAN's path was tested near its highest stress, and further back if it was unstable there. The test took the phonons by finite displacements (Phonopy), at the 6 wavevectors of a supercell of 36 atoms with 96 k-points, and long waves in every direction from the elastic constants under that stress. It misses instabilities at other wavevectors, and any that has healed by that strain. Wavevectors are in the conventional cell's reciprocal vectors. There is no spin–orbit coupling, zero-point motion or temperature.", "known_errors": "On the cases calculated so far, the main method missed its check against published measurements, most of them taken from abstracts or at second hand: the limit in tension should be at least the strength of the best whiskers, nanowires and sheets, and was 2.4 times that at the median of 31 axes. But it was over 10% below in 5, mostly fcc metals along [1 1 0], whose measurements are themselves doubtful. Over all, the order was right in 84% of the pairs whose measurements differ by over 30%. In a sample of cases, a finer k-mesh with less smearing moved most peaks by under 1%, but several metals' by up to 7%. Where a curve pauses, the mesh can also decide whether that pause counts as the first peak, and so change the value severalfold. Single points in a second code, our DFT code, on the same structures gave most peak stresses within 2%, and all over 1 GPa within 6%. A metal's first slope is less certain than its peak. ", "peak_stress_GPa": {"r2SCAN": 19.0, "PBEsol": 20.4, "RPBE": 17.7}, "agreement": "The methods span 2.7 GPa, or 14% of their mean size.", "strain_at_the_peak_percent": {"r2SCAN": 20.0, "PBEsol": 21.2, "RPBE": 20.0}, "how_the_path_ends": {"r2SCAN, PBEsol and RPBE": "The stress passes through a smooth peak."}, "earlier_instability": "In r²SCAN no tested phonon or long wave is clearly unstable at a strain of 17.5%, where the stress is 99% of its highest.", "peak_stress_over_modulus_under_this_load_r2SCAN": 0.12, "unstrained_crystal": {"space_group": "Cmcm (63)", "conventional_cell_to_which_the_indices_refer": {"r2SCAN": {"a_ang": 3.686, "b_ang": 14.869, "c_ang": 3.666}, "PBEsol": {"a_ang": 3.675, "b_ang": 14.573, "c_ang": 3.659}, "RPBE": {"a_ang": 3.721, "b_ang": 14.893, "c_ang": 3.695}}, "modulus_under_this_load_from_the_elastic_constants_r2SCAN_GPa": 158, "the_same_from_a_parabola_through_the_path's_first_three_points_r2SCAN_GPa": 158, "structure_r2SCAN": {"cell_ang": [[1.843, 0.0, -7.434], [1.843, 0.0, 7.434], [0.0, -3.666, 0.0]], "atoms_ang": ["Zr 1.843 -0.917 -5.859", "Zr 1.843 -2.750 5.859", "Si 1.843 -0.917 3.714", "Si 1.843 -2.750 -3.714", "Si 1.843 -0.917 -0.767", "Si 1.843 -2.750 0.767"]}}, "path_r2SCAN": {"columns": ["strain_percent", "stress_GPa", "energy_meV_per_atom", "volume_change_percent", "strain_along_x_percent", "strain_along_y_percent", "the_Zr–Si_bond_that_stretches_most_ang"], "rows": ["0.0 | -0.01 | 0.0 | 0.0 | 0.0 | 0.0 | 2.981", "1.0 | 1.54 | 0.8 | 0.6 | -0.3 | -0.1 | 2.995", "2.5 | 3.79 | 4.9 | 1.5 | -0.6 | -0.4 | 3.018", "5.0 | 7.31 | 19.3 | 3.0 | -1.2 | -0.7 | 3.058", "7.5 | 10.3 | 41.7 | 4.4 | -1.8 | -1.1 | 3.103", "10.0 | 13.0 | 71.2 | 5.8 | -2.3 | -1.5 | 3.151", "12.5 | 15.5 | 106.9 | 7.3 | -2.7 | -2.0 | 3.204", "15.0 | 17.5 | 147.7 | 8.7 | -3.0 | -2.5 | 3.264", "17.5 | 18.7 | 191.9 | 9.9 | -3.5 | -3.1 | 3.333", "20.0 | 19.0 | 237.7 | 10.9 | -3.9 | -3.8 | 3.419", "22.5 | 18.4 | 282.7 | 11.6 | -4.6 | -4.5 | 3.508"]}, "tests_of_stability_r2SCAN": {"columns": ["strain_percent", "lowest_phonon", "stiffness_of_the_softest_long_wave_GPa"], "rows": ["17.5 | 2.23 THz at q = (0.333, 1, 0) | 21.5"]}, "path_PBEsol_strain_percent_and_stress_GPa": "0.0 0.01; 1.0 1.57; 2.5 3.77; 5.0 7.24; 7.5 10.4; 10.0 13.0; 12.5 15.5; 15.0 17.7; 17.5 19.4; 20.0 20.4; 21.2 20.4; 22.5 20.3; 25.0 18.8", "path_RPBE_strain_percent_and_stress_GPa": "0.0 0.0; 1.0 1.41; 2.5 3.46; 5.0 6.67; 7.5 9.4; 10.0 11.8; 12.5 14.1; 15.0 16.0; 17.5 17.3; 20.0 17.7; 21.2 17.6; 22.5 17.1", "at_the_highest_stress_r2SCAN": {"space_group": "Cmcm (63)", "stresses_xx_yy_zz_yz_xz_xy_GPa_tension_positive": [0.0, 0.0, 19.0, 0.0, 0.0, 0.0], "bonds_in_the_cell_with_their_lengths_unstrained_and_here_ang": ["4 Zr–Si: 2.98 to 3.42", "8 Zr–Si: 2.72 to 2.83", "4 Zr–Si: 2.82 to 2.93", "4 Zr–Si: 2.82 to 2.92", "2 Si–Si: 2.39 to 2.38", "4 Si–Si: 2.60 to 2.50"], "structure": {"cell_ang": [[1.772, 0.0, -8.921], [1.772, 0.0, 8.921], [0.0, -3.525, 0.0]], "atoms_ang": ["Zr 1.772 -0.881 -6.795", "Zr 1.772 -2.644 6.795", "Si 1.772 -0.881 4.450", "Si 1.772 -2.644 -4.450", "Si 1.772 -0.881 -0.798", "Si 1.772 -2.644 0.798"]}}, "run_times": ["r²SCAN relaxation of the crystal, in VASP (6 atoms): 765 s on 32 vCPUs (AMD EPYC).", "r²SCAN relaxations along the path, in VASP, 2 runs (6 atoms): 324 to 1,253 s each on 32 vCPUs (AMD EPYC, Intel Xeon).", "r²SCAN single point at the peak, and a trial of moments, in VASP (6 atoms): 617 s on 32 vCPUs (AMD EPYC).", "r²SCAN phonons and stiffness of the unstrained crystal, in VASP (36 atoms): 3,311 s on 32 vCPUs (AMD EPYC).", "r²SCAN phonons and stiffness of the strained crystal, in VASP (36 atoms): 4,791 s on 32 vCPUs (AMD EPYC).", "PBEsol relaxation of the crystal, in VASP (6 atoms): 126 s on 32 vCPUs (AMD EPYC).", "PBEsol relaxations along the path, in VASP (6 atoms): 738 s on 32 vCPUs (AMD EPYC).", "RPBE relaxation of the crystal, in VASP (6 atoms): 206 s on 32 vCPUs (AMD EPYC).", "RPBE relaxations along the path, in VASP (6 atoms): 854 s on 32 vCPUs (AMD EPYC)."]}